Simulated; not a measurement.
{"series": "Interstitials diffusing along the Σ5 (210)[001] symmetric tilt boundary of ZrN (rock salt)", "what_changes": "the moving element", "about": "These values are gathered from the members' own records, and the series may have further members that aren't given here. A pair of members is compared in the methods that have both. The methods disagree on it if two put it in opposite orders, each by more than any stated margin, and it's otherwise too close to tell if one is within that margin. Signs are counted likewise. A percentage is null where the mean size is within the margin. Agreement between methods doesn't show that they're right.", "quantities": [{"quantity": "migration barrier in the easiest direction, in eV", "methods_and_checks": ["r²SCAN forms and saddles in the DFT code, from a learned potential's search, with the other methods as single points on those structures, scaled to their own lattices. They're at 0 K, with one defect in a small periodic cell. Each migration barrier counts from the lowest state in its own cell, so a boundary that binds the mover can have a higher one than the crystal and still carry more. A migration barrier leaves out the cost of forming the defect. No antisites were sought. Too few measurements could be compared to pass or fail our migration barriers in conducting compounds. The mean error of r²SCAN was 1.56 eV for 3 loosely measured activation energies of guests in films of TiN (205% of their size, with all of ours too high). Such measurements disagree widely, and a film may have open gaps between its grains."], "members": [{"member": "the N interstitial", "r²SCAN": 0.42, "PBEsol": 0.48, "RPBE": 0.46}, {"member": "Cu as an interstitial", "r²SCAN": 0.96, "PBEsol": 0.98, "RPBE": 0.77}], "agreement": {"margin": 0.05, "all methods": {"on_each_member's_sign": {"agree": 2, "disagree": 0}, "on_each_pair's_order": {"agree": 1, "disagree": 0}}, "PBEsol against r²SCAN": {"on_each_member's_sign": {"agree": 2, "disagree": 0}, "on_each_pair's_order": {"agree": 1, "disagree": 0}, "mean_difference": 0.04, "mean_absolute_difference_as_percent_of_the_mean_size": 5.8, "mean_absolute_difference_in_changes_between_members_as_percent_of_their_mean_size": 7.4}, "RPBE against r²SCAN": {"on_each_member's_sign": {"agree": 2, "disagree": 0}, "on_each_pair's_order": {"agree": 1, "disagree": 0}, "mean_difference": -0.075, "mean_absolute_difference_as_percent_of_the_mean_size": 16.7, "mean_absolute_difference_in_changes_between_members_as_percent_of_their_mean_size": 42.6}}}, {"quantity": "segregation energy of the lowest state, in eV (negative where it's bound)", "methods_and_checks": ["r²SCAN forms and saddles in the DFT code, from a learned potential's search, with the other methods as single points on those structures, scaled to their own lattices. They're at 0 K, with one defect in a small periodic cell. Each migration barrier counts from the lowest state in its own cell, so a boundary that binds the mover can have a higher one than the crystal and still carry more. A migration barrier leaves out the cost of forming the defect. No antisites were sought. Too few measurements could be compared to pass or fail our migration barriers in conducting compounds. The mean error of r²SCAN was 1.56 eV for 3 loosely measured activation energies of guests in films of TiN (205% of their size, with all of ours too high). Such measurements disagree widely, and a film may have open gaps between its grains."], "members": [{"member": "the N interstitial", "r²SCAN": -3.59, "PBEsol": -3.6, "RPBE": -3.31}, {"member": "Cu as an interstitial", "r²SCAN": -7.56, "PBEsol": -7.42, "RPBE": -7.14}], "agreement": {"margin": 0.05, "all methods": {"on_each_member's_sign": {"agree": 2, "disagree": 0}, "on_each_pair's_order": {"agree": 1, "disagree": 0}}, "PBEsol against r²SCAN": {"on_each_member's_sign": {"agree": 2, "disagree": 0}, "on_each_pair's_order": {"agree": 1, "disagree": 0}, "mean_difference": 0.065, "mean_absolute_difference_as_percent_of_the_mean_size": 1.3, "mean_absolute_difference_in_changes_between_members_as_percent_of_their_mean_size": 3.8}, "RPBE against r²SCAN": {"on_each_member's_sign": {"agree": 2, "disagree": 0}, "on_each_pair's_order": {"agree": 1, "disagree": 0}, "mean_difference": 0.35, "mean_absolute_difference_as_percent_of_the_mean_size": 6.3, "mean_absolute_difference_in_changes_between_members_as_percent_of_their_mean_size": 3.5}}}, {"quantity": "migration barrier in the easiest direction less the perfect crystal's, in eV", "methods_and_checks": ["r²SCAN forms and saddles in the DFT code, from a learned potential's search, with the other methods as single points on those structures, scaled to their own lattices. They're at 0 K, with one defect in a small periodic cell. Each migration barrier counts from the lowest state in its own cell, so a boundary that binds the mover can have a higher one than the crystal and still carry more. A migration barrier leaves out the cost of forming the defect. No antisites were sought. Too few measurements could be compared to pass or fail our migration barriers in conducting compounds. The mean error of r²SCAN was 1.56 eV for 3 loosely measured activation energies of guests in films of TiN (205% of their size, with all of ours too high). Such measurements disagree widely, and a film may have open gaps between its grains."], "members": [{"member": "the N interstitial", "r²SCAN": -1.02, "PBEsol": -0.62, "RPBE": -0.78}, {"member": "Cu as an interstitial", "PBEsol": 0.09}]}, {"quantity": "activation energy of that mover's dilute flux in the easiest direction less the perfect crystal's, in eV (with the segregation energy counted)", "methods_and_checks": ["r²SCAN forms and saddles in the DFT code, from a learned potential's search, with the other methods as single points on those structures, scaled to their own lattices. They're at 0 K, with one defect in a small periodic cell. Each migration barrier counts from the lowest state in its own cell, so a boundary that binds the mover can have a higher one than the crystal and still carry more. A migration barrier leaves out the cost of forming the defect. No antisites were sought. Too few measurements could be compared to pass or fail our migration barriers in conducting compounds. The mean error of r²SCAN was 1.56 eV for 3 loosely measured activation energies of guests in films of TiN (205% of their size, with all of ours too high). Such measurements disagree widely, and a film may have open gaps between its grains."], "members": [{"member": "the N interstitial", "r²SCAN": -4.61, "PBEsol": -4.22, "RPBE": -4.08}, {"member": "Cu as an interstitial", "r²SCAN": -7.36, "PBEsol": -7.33, "RPBE": -7.08}], "agreement": {"margin": 0.05, "all methods": {"on_each_member's_sign": {"agree": 2, "disagree": 0}, "on_each_pair's_order": {"agree": 1, "disagree": 0}}, "PBEsol against r²SCAN": {"on_each_member's_sign": {"agree": 2, "disagree": 0}, "on_each_pair's_order": {"agree": 1, "disagree": 0}, "mean_difference": 0.21, "mean_absolute_difference_as_percent_of_the_mean_size": 3.5, "mean_absolute_difference_in_changes_between_members_as_percent_of_their_mean_size": 13.1}, "RPBE against r²SCAN": {"on_each_member's_sign": {"agree": 2, "disagree": 0}, "on_each_pair's_order": {"agree": 1, "disagree": 0}, "mean_difference": 0.405, "mean_absolute_difference_as_percent_of_the_mean_size": 6.8, "mean_absolute_difference_in_changes_between_members_as_percent_of_their_mean_size": 9.1}}}]}